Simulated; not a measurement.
{"formula": "Cs2HPO3", "space_group": "Pnma", "property": "Bader charges", "method": {"name": "r²SCAN, with Bader's analysis of the density", "program": "our DFT code", "known_error": "In our tests on over 100 crystals, our DFT code's and VASP's mean charges of an element differed by 0.01 e in the median, and by about 0.3 e at most, in perchlorates, where our DFT code's match a calculation with all the electrons."}, "notes": ["A Bader charge is not an oxidation state: in a salt it's usually smaller, and in an alloy it also counts how the atoms share the space.", "Our own script averages the atoms' charges, and gives any maximum of the density on a bond between two like atoms of a non-metal or metalloid to those atoms.", "The remaining notes are on the crystal's structure and ground state.", "The gap in r²SCAN is typically 20 to 30% too narrow, by our tests."], "structure": {"cell": {"a": 8.261, "b": 6.415, "c": 11.029}, "sites": [["Cs", "4c", 0.0045, 0.25, 0.2203], ["Cs", "4c", 0.1645, 0.25, 0.581], ["H", "4c", 0.061, 0.25, 0.931], ["P", "4c", 0.2347, 0.25, 0.9179], ["O", "4c", 0.3007, 0.25, 0.0471], ["O", "8d", 0.2266, 0.5512, 0.3482]], "relaxed_in": "r²SCAN", "starting_structure": "a guess, made by putting other elements into another crystal's structure, and relaxing or resizing it with learned potentials"}, "values": {"mean_charges_e": {"Cs": 0.88, "H": -0.65, "P": 3.64, "O": -1.59}, "mean_basin_volumes_Å3": {"Cs": 36.4, "H": 13.2, "P": 3.8, "O": 18.8}}, "ground_state": {"method": "r²SCAN", "program": "our DFT code", "energy_above_hull_meV_per_atom": 0, "magnetic_order": "none"}, "run_times": {"this_property": ["Our DFT code, r²SCAN single point with Bader charges (28 atoms, 72 k-points): 9 s on 16 vCPUs (AMD EPYC)."]}}